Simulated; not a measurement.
{"formula": "Ca2PdZn16", "space_group": "R3m", "property": "Bader charges", "method": {"name": "r²SCAN, with Bader's analysis of the density", "program": "our DFT code", "known_error": "In our tests on over 100 crystals, our DFT code's and VASP's mean charges of an element differed by 0.01 e in the median, and by about 0.3 e at most, in perchlorates, where our DFT code's match a calculation with all the electrons."}, "notes": ["Sites are numbered by element in the order of the structure's list, and are given only where an element's atoms differ by 0.05 e or more.", "A Bader charge is not an oxidation state: in a salt it's usually smaller, and in an alloy it also counts how the atoms share the space.", "Our own script averages the atoms' charges, and gives any maximum of the density on a bond between two like atoms of a non-metal or metalloid to those atoms.", "Electrons between the atoms, as in an electride, count as an atom's unless the density has a maximum there."], "values": {"mean_charges_e": {"Ca": 1.37, "Pd": -0.69, "Zn": -0.13}, "charges_of_unlike_sites_e": {"Zn1": 0.03, "Zn2": -0.14, "Zn3": -0.09, "Zn4": -0.22, "Zn5": -0.12}, "mean_basin_volumes_Å3": {"Ca": 13.9, "Pd": 19.2, "Zn": 15.8}}, "structure": {"cell": {"a": 8.947, "c": 12.966}, "sites": [["Ca", "3a", 0, 0, 0], ["Ca", "3a", 0, 0, 0.322], ["Pd", "3a", 0, 0, 0.5612], ["Zn", "3a", 0, 0, 0.762], ["Zn", "9b", 0.1653, 0.8347, 0.1456], ["Zn", "9b", 0.1654, 0.8346, 0.4913], ["Zn", "9b", 0.1698, 0.8302, 0.839], ["Zn", "18c", -0.0001, 0.2922, 0.6577]], "relaxed_in": "r²SCAN", "starting_structure": "a guess, made by putting other elements into another crystal's structure, and relaxing or resizing it with learned potentials"}, "ground_state": {"method": "r²SCAN", "program": "our DFT code", "energy_above_hull_meV_per_atom": 9, "magnetic_order": "none"}, "run_times": {"this_property": ["Our DFT code, r²SCAN single point with Bader charges (19 atoms, 400 k-points): 37 s on 16 vCPUs (AMD EPYC)."]}}